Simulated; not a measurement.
{"formula": "AgRhF5", "space_group": "C2/c", "property": "Bader charges", "method": {"name": "r²SCAN, with Bader's analysis of the density", "program": "our DFT code", "known_error": "In our tests on over 100 crystals, our DFT code's and VASP's mean charges of an element differed by 0.01 e in the median, and by about 0.3 e at most, in perchlorates, where our DFT code's match a calculation with all the electrons."}, "notes": ["A Bader charge is not an oxidation state: in a salt it's usually smaller, and in an alloy it also counts how the atoms share the space.", "Our own script averages the atoms' charges, and gives any maximum of the density on a bond between two like atoms of a non-metal or metalloid to those atoms.", "Electrons between the atoms, as in an electride, count as an atom's unless the density has a maximum there.", "The remaining notes are on the crystal's structure and ground state.", "Without a U, r²SCAN can turn an insulating oxide or halide with moments into a metal.", "r²SCAN can give a metal moments that are too large, or that the real one lacks, and can choose the wrong order."], "caution": "The crystal's structure or ground state is in some doubt; see the notes after the results.", "structure": {"cell": {"a": 7.669, "b": 7.733, "c": 7.383, "beta": 116.87}, "sites": [["Ag", "4a", 0, 0, 0], ["Rh", "4b", 0, 0.5, 0], ["F", "4e", 0, 0.4062, 0.25], ["F", "8f", 0.061, 0.2696, 0.9554], ["F", "8f", 0.2237, 0.049, 0.3565]], "relaxed_in": "r²SCAN", "starting_structure": "a guess, made by putting other elements into another crystal's structure, and relaxing or resizing it with learned potentials"}, "values": {"mean_charges_e": {"Ag": 1.04, "Rh": 1.92, "F": -0.59}, "mean_basin_volumes_Å3": {"Ag": 18.0, "Rh": 11.1, "F": 13.7}}, "ground_state": {"method": "r²SCAN", "program": "our DFT code", "energy_above_hull_meV_per_atom": 7, "magnetic_order": "ferromagnetic", "kind_of_order_is_decided_in_this_method": false}, "notes_on_the_results": {"notes": ["The remaining notes are on the crystal's structure and ground state.", "The magnetic order is undecided, since the lowest states are too close to rank with confidence.", "The ground state leaves out spin–orbit coupling, which is strong on Rh, and can change or remove the moments, and with them the order and any gap."]}, "run_times": {"this_property": ["Our DFT code, r²SCAN single point with Bader charges (14 atoms, 484 k-points, spin-polarised): 55 s on 16 vCPUs (AMD EPYC)."]}}